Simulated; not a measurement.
{"series": "Interstitial S at the dislocations of W", "what_changes": "the dislocation", "about": "These values are gathered from the members' own records, and the series may have further members that aren't given here. A pair of members is compared in the methods that have both. The methods disagree on it if two put it in opposite orders, each by more than any stated margin, and it's otherwise too close to tell if one is within that margin. Signs are counted likewise. A percentage is null where the mean size is within the margin. Agreement between methods doesn't show that they're right.", "quantities": [{"quantity": "the binding energy at the best place found, in eV (positive for attraction)", "methods_and_checks": ["Plane-wave PAW DFT, on periodic arrays of dislocations 1 to 4 nm apart. PBEsol relaxed the structures, or RPBE those of Fe, Co and Ni, and the other methods are single points. This kind of calculation narrowly missed its check against measurements. r²SCAN gave 9 of 13 bindings within a factor of 1.5 (median error 18%), while H in Al, N in Fe, O in Ta and Ag in Al were 36 to 70% too weak. Differences between like cases had 13 of 16 signs right, but a median error of 53%, where 50% was allowed. That covers only the hosts Al, Fe, Ni, Cu, Ag, Ta and W."], "members": [{"member": "1/2⟨111⟩ 71° mixed dislocation", "PBEsol": 6.2, "r²SCAN": 6.31, "RPBE": 5.88}, {"member": "1/2⟨111⟩ edge dislocation", "PBEsol": 6.16, "r²SCAN": 6.38, "RPBE": 5.94}, {"member": "1/2⟨111⟩ screw dislocation", "PBEsol": 4.56, "r²SCAN": 4.56, "RPBE": 4.29}, {"member": "⟨100⟩ edge dislocation", "PBEsol": 7.87, "r²SCAN": 8.03, "RPBE": 7.48}], "agreement": {"margin": 0.03, "all methods": {"on_each_member's_sign": {"agree": 4, "disagree": 0}, "on_each_pair's_order": {"agree": 5, "disagree": 1}}, "r²SCAN against PBEsol": {"on_each_member's_sign": {"agree": 4, "disagree": 0}, "on_each_pair's_order": {"agree": 5, "disagree": 1}, "mean_difference": 0.122, "mean_absolute_difference_as_percent_of_the_mean_size": 2.0, "mean_absolute_difference_in_changes_between_members_as_percent_of_their_mean_size": 7.1}, "RPBE against PBEsol": {"on_each_member's_sign": {"agree": 4, "disagree": 0}, "on_each_pair's_order": {"agree": 5, "disagree": 1}, "mean_difference": -0.3, "mean_absolute_difference_as_percent_of_the_mean_size": 4.8, "mean_absolute_difference_in_changes_between_members_as_percent_of_their_mean_size": 5.6}}}]}